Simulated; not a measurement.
{"property": "segregation of a dopant, solute or vacancy to a planar fault", "host": "GaAs", "host_structure": "zinc-blende", "fault": "coherent twin boundary on (1 1 1)", "guest": "Ge on a site of As, at a charge of −1", "series": ["Guests on sites of As at the coherent twin boundary on (1 1 1) in zinc-blende GaAs"], "definition": "A segregation energy is that of the cell with the guest at a site, less that with it at the reference, 7.8 Å from the fault's middle. A negative one means that the fault binds the guest. The twin is a rotated one, which keeps the crystal's polarity. The cell has a uniform background of opposite charge, and no free carriers. The record is for this charge alone, which needn't be the stable one. The fault is polar: in r²SCAN an electron's potential energy steps by +0.001 eV across it, as the height rises towards the cation face. So a negative guest lies 0.001 eV higher anywhere above the fault, until free carriers screen the step. Its energies are shifted to count from the crystal on the other side, with the repeated cell's own field taken out. Every method takes r²SCAN's step, so they agree more than they otherwise would. ", "method": "r²SCAN in VASP 6.6.1, with plane waves and PAW, in a fixed periodic cell of 240 sites, in which the faults lie 16 Å apart and the guest 13.9 Å from its images. The learned potential PET-MAD, which knows no charge, relaxed 20 starts, with the guest or its neighbours pushed off each site. r²SCAN relaxed every atom, from each ideal site, shaken and without symmetry. It took the PAW files As, Ga and Ge_d, and our own optimiser moved the atoms. Any Bader charges are critic2's, on VASP's grid, and any moments are within the PAW spheres. The plane waves had a cutoff of 390 eV, with Gaussian smearing of 0.01 eV, and energies are taken to zero width. The k-mesh was 2×2×1, shifted off Γ. Each final structure was run with and without spin, unless it had closed shells and a gap of over 0.4 eV, and the lower state kept. HSE06 and PBEsol repeated the main sites as single points on r²SCAN's structures, at 390 and 390 eV. The structures were scaled by 1.002 for PBEsol, which brings the pure host to that functional's own volume. HSE06 began from r²SCAN's spin, at the one k-point (¼, ¼, ¼) and with a coarser grid for the orbitals, and its energies add r²SCAN's change from those to its own mesh and grid. There is no spin–orbit coupling, and no vibration or temperature. Neighbours are listed out to 3.00 Å, or to 1.22 times the nearest one's distance if that is more. The clean fault's and the perfect crystal's values are from smaller cells, with their own meshes and cutoffs. VASP's warning BRMIX is harmless where it comes from starting a charged cell with neutral atoms' densities.", "known_errors": "No segregation energy has been checked against a measurement. Wider or longer cells moved ten guests' energies by 0.003 eV (3%) on average, and at most by 0.019. A search with about three times the starts, and harder shakes, changed one of 32 cases drawn at random by over 0.01 eV: an interstitial H, by 0.08. None of those guests had a lone pair. Any checks and tests that are quoted were made in another program, our DFT code, on like cells. On 33 cases in semiconductors, the two programs' segregation energies differed on average by 0.005 eV (2%) in r²SCAN and 0.004 (2%) in HSE06, and at most by 0.04 of 1.5 eV.", "segregation_energy_on_the_site_nearest_the_fault's_middle_eV": {"r2SCAN": 0.015, "HSE06": 0.012, "PBEsol": 0.015}, "agreement": "The methods agree on the sign. They span 0.003, or 21% of their mean size.", "lowest_site_near_the_fault": {"height_ang": 4.51, "segregation_energy_eV": {"r2SCAN": 0.0, "HSE06": 0.001, "PBEsol": 0.0}}, "sites": [{"height_ang": 1.23, "segregation_energy_eV": {"r2SCAN": 0.015, "HSE06": 0.012, "PBEsol": 0.015}, "r2SCAN": {"without_the_guest": {"stacking": "hexagonal", "neighbours_ang": "3 Ga at 2.456, 1 Ga at 2.469"}, "neighbours_ang": "3 Ga at 2.397, 1 Ga at 2.411", "move_off_the_site_ang": 0.0, "bader_charge_e": -0.4, "gap_on_a_mesh_that_misses_the_band_edges_eV": 1.56}}, {"height_ang": -2.06, "segregation_energy_eV": {"r2SCAN": 0.009, "HSE06": 0.006, "PBEsol": 0.01}, "r2SCAN": {"without_the_guest": {"stacking": "cubic", "neighbours_ang": "4 Ga at 2.457"}, "neighbours_ang": "4 Ga at 2.398", "move_off_the_site_ang": 0.0, "bader_charge_e": -0.4, "gap_on_a_mesh_that_misses_the_band_edges_eV": 1.57}}, {"height_ang": 4.51, "segregation_energy_eV": {"r2SCAN": 0.0, "HSE06": 0.001, "PBEsol": 0.0}, "r2SCAN": {"without_the_guest": {"stacking": "cubic", "neighbours_ang": "4 Ga at 2.455"}, "neighbours_ang": "4 Ga at 2.396", "move_off_the_site_ang": 0.0, "bader_charge_e": -0.4, "gap_on_a_mesh_that_misses_the_band_edges_eV": 1.58}}, {"height_ang": -5.33, "segregation_energy_eV": {"r2SCAN": 0.0}, "r2SCAN": {"without_the_guest": {"stacking": "cubic", "neighbours_ang": "4 Ga at 2.456"}, "neighbours_ang": "4 Ga at 2.396", "move_off_the_site_ang": 0.0, "bader_charge_e": -0.4, "gap_on_a_mesh_that_misses_the_band_edges_eV": 1.6}}, {"height_ang": 7.78, "role": "the reference", "stands_at_eV": 0.001, "r2SCAN": {"without_the_guest": {"stacking": "cubic", "neighbours_ang": "4 Ga at 2.456"}, "neighbours_ang": "4 Ga at 2.396", "move_off_the_site_ang": 0.0, "bader_charge_e": -0.4, "gap_on_a_mesh_that_misses_the_band_edges_eV": 1.6}}], "clean_fault_r2SCAN": {"energy_mJ_per_m2": 24.1, "expansion_along_the_normal_ang": 0.014, "volume_for_each_site_ang3": 22.83}, "perfect_crystal_r2SCAN": {"space_group": "F-43m (216)", "unstrained_cell_to_which_the_indices_refer": {"a_ang": 5.672, "b_ang": 5.672, "c_ang": 5.672, "alpha": 90.0, "beta": 90.0, "gamma": 90.0}, "bulk_modulus_at_fixed_shape_and_sites_GPa": 74, "unstrained_gap_on_its_own_denser_mesh_eV": 0.98}, "structures_r2SCAN": {"about": "The atoms are those nearest the guest, in Å from it, with z along the fault's normal.", "cell_ang": [[12.032, -6.947, 0.0], [0.0, 13.893, 0.0], [0.0, 0.0, 32.775]], "at_a_height_of_1.23_ang": ["Ge 0.000 0.000 0.000", "Ga 1.957 1.130 0.798", "Ga -1.959 1.129 0.798", "Ga -0.001 -2.261 0.798", "Ga -0.001 0.000 -2.411", "As 2.017 1.165 3.268", "As 2.018 3.469 0.006", "As 4.013 0.013 0.006", "As 1.994 -3.483 0.006", "As -2.019 3.468 0.006", "As -1.996 -3.483 0.006", "As -0.001 -2.329 3.269", "As -2.017 1.165 3.269", "As -4.015 0.013 0.006", "As 1.996 1.153 -3.305", "As -0.001 -2.306 -3.305", "As -1.998 1.153 -3.305"], "at_the_reference": ["Ge 0.000 0.000 0.000", "Ga 1.958 1.130 0.792", "Ga -0.001 -2.261 0.792", "Ga -1.959 1.130 0.792", "Ga -0.001 -0.001 -2.398", "As 2.017 1.164 3.265", "As -0.001 -2.330 3.265", "As -2.018 1.164 3.265", "As 2.016 3.470 0.005", "As 4.013 0.010 0.005", "As 1.996 -3.482 0.005", "As 0.000 2.306 -3.285", "As -2.017 3.469 0.005", "As -1.998 -1.154 -3.285", "As 1.997 -1.154 -3.285", "As -1.997 -3.482 0.005", "As -4.014 0.011 0.005"]}, "run_times": ["r²SCAN relaxation of the perfect crystal, in VASP (2 atoms): 119 s on 16 vCPUs (AMD EPYC).", "r²SCAN relaxation of a fault, with single points of it and of the perfect crystal, in VASP, 2 runs (20 to 44 atoms): 1,407 to 1,869 s each on 32 vCPUs (AMD EPYC).", "a search of a guest's sites and forms on the learned potential PET-MAD (240 atoms): 100 s on 16 vCPUs (AMD EPYC).", "r²SCAN runs of the wide cell without a guest, in VASP, 2 runs (240 atoms): 917 to 3,618 s each on 32 vCPUs (AMD EPYC, Intel Xeon).", "r²SCAN relaxation and single point of a guest at one site, in VASP, 5 runs (240 atoms): 2,749 to 3,942 s each on 32 vCPUs (AMD EPYC).", "HSE06 single points on r²SCAN's structures, in VASP, 4 runs (240 atoms): 3,672 to 5,998 s each on 32 vCPUs (AMD EPYC, Intel Xeon).", "PBEsol search for the perfect crystal's volume, in VASP (2 atoms): 22 s on 16 vCPUs (Intel Xeon).", "PBEsol single points on r²SCAN's structures, in VASP, 4 runs (240 atoms): 326 to 707 s each on 32 vCPUs (AMD EPYC)."]}